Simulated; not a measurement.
{"series": "Wet etching of SiF₃–NHSiH₃ by F⁻", "what_changes": "the number of explicit waters", "about": "These values are gathered from the members' own records, and the series may have further members that aren't given here. A pair of members is compared in the methods that have both. The methods disagree on it if two put it in opposite orders, each by more than any stated margin, and it's otherwise too close to tell if one is within that margin. Signs are counted likewise. A percentage is null where the mean size is within the margin. Agreement between methods doesn't show that they're right.", "quantities": [{"quantity": "the free-energy barrier at 25 °C, in kJ/mol, as the largest rise from the separate reactants, their complex or an intermediate", "methods_and_checks": ["Each cluster is a free molecule, whose name gives the bond that breaks after a dash, or as atoms 1 and 2 of its SMILES, and one step's rate isn't a film's etch rate. The functionals' values are def2-TZVPD single points by PySCF 2.15.1, in SMD water unless another continuum is named, on B3LYP-D4's structures, which a learned potential proposed, and with B3LYP-D4's vibrations. Any CCSD(T) is Psi4 1.11's DLPNO, with MP2's correction to the basis limit and ωB97M-V's solvation. The separate reactants are the cluster alone, and the etchant with its waters, each at 1 mol/L but for water, which is pure. Every method's barrier is along the path whose top is the lowest found by ωB97M-V, though it may start from a minimum beside that path, and every method's highest free energy is on that same path, which needn't be the lowest by the other methods. These calculations missed their check against measurements. ωB97M-V's barriers are 13 kJ/mol (17%) off on average for molecules in water, and order 49 of 53 clearly different pairs rightly, but its differences are about as far off as the measured ones are large. Against films' etch rates it's 27 kJ/mol (30%) off for Si, Ge and their compounds, and 44 (54%) too low for metals' oxides. It orders only 24 of 35 clear pairs of films rightly, and wrongly makes nitride faster than silica in dilute HF, and Ge slower than Si in H₂O₂.", {"for": ["no further water molecules", "1 further water molecule"], "about": "The continuum alone hydrates a small ion too weakly, so with few waters the separate reactants lie too high, by tens of kJ/mol where there are none, and the levels above them are too low. The barrier can still be much higher, with so little water to carry a proton or hydrate the group that leaves."}], "members": [{"member": "no further water molecules", "note": "Associative. Its record lists a doubt.", "ωB97M-V": 220.0, "PBE0-D3(BJ)": 218.8, "r²SCAN-D4": 213.0, "LC-ωPBE-D3(BJ)": 235.0, "CCSD(T)": 210.7, "ωB97M-V in C-PCM": 216.0}, {"member": "1 further water molecule", "note": "Associative. Its record lists a doubt.", "ωB97M-V": 70.5, "PBE0-D3(BJ)": 66.6, "r²SCAN-D4": 59.6, "LC-ωPBE-D3(BJ)": 67.2, "CCSD(T)": 79.1, "ωB97M-V in C-PCM": 67.8}, {"member": "2 further water molecules", "note": "Associative.", "ωB97M-V": 51.8, "PBE0-D3(BJ)": 44.9, "r²SCAN-D4": 37.4, "LC-ωPBE-D3(BJ)": 44.7, "CCSD(T)": 61.6, "ωB97M-V in C-PCM": 49.6}, {"member": "3 further water molecules", "note": "Associative. Its record lists a doubt.", "ωB97M-V": 49.8, "PBE0-D3(BJ)": 45.1, "r²SCAN-D4": 34.0, "LC-ωPBE-D3(BJ)": 44.9, "CCSD(T)": 58.1, "ωB97M-V in C-PCM": 48.4}, {"member": "4 further water molecules", "note": "Associative.", "ωB97M-V": 45.8, "PBE0-D3(BJ)": 40.5, "r²SCAN-D4": 34.9, "LC-ωPBE-D3(BJ)": 42.8, "CCSD(T)": 52.5, "ωB97M-V in C-PCM": 41.0}, {"member": "6 further water molecules", "note": "Associative.", "ωB97M-V": 39.8, "PBE0-D3(BJ)": 37.3, "r²SCAN-D4": 33.6, "LC-ωPBE-D3(BJ)": 42.1, "ωB97M-V in C-PCM": 36.0}], "agreement": {"margin": 4.0, "all methods": {"on_each_member's_sign": {"agree": 6, "disagree": 0}, "on_each_pair's_order": {"agree": 9, "disagree": 0, "too_close_to_tell": 6}}, "PBE0-D3(BJ) against ωB97M-V": {"on_each_member's_sign": {"agree": 6, "disagree": 0}, "on_each_pair's_order": {"agree": 12, "disagree": 0, "too_close_to_tell": 3}, "mean_difference": -4.08, "mean_absolute_difference_as_percent_of_the_mean_size": 5.1, "mean_absolute_difference_in_changes_between_members_as_percent_of_their_mean_size": 3.9}, "r²SCAN-D4 against ωB97M-V": {"on_each_member's_sign": {"agree": 6, "disagree": 0}, "on_each_pair's_order": {"agree": 9, "disagree": 0, "too_close_to_tell": 6}, "mean_difference": -10.9, "mean_absolute_difference_as_percent_of_the_mean_size": 13.6, "mean_absolute_difference_in_changes_between_members_as_percent_of_their_mean_size": 7.2}, "LC-ωPBE-D3(BJ) against ωB97M-V": {"on_each_member's_sign": {"agree": 6, "disagree": 0}, "on_each_pair's_order": {"agree": 9, "disagree": 0, "too_close_to_tell": 6}, "mean_difference": -0.167, "mean_absolute_difference_as_percent_of_the_mean_size": 7.5, "mean_absolute_difference_in_changes_between_members_as_percent_of_their_mean_size": 13.6}, "ωB97M-V in C-PCM against ωB97M-V": {"on_each_member's_sign": {"agree": 6, "disagree": 0}, "on_each_pair's_order": {"agree": 13, "disagree": 0, "too_close_to_tell": 2}, "mean_difference": -3.15, "mean_absolute_difference_as_percent_of_the_mean_size": 4.0, "mean_absolute_difference_in_changes_between_members_as_percent_of_their_mean_size": 2.4}, "CCSD(T) against ωB97M-V": {"on_each_member's_sign": {"agree": 5, "disagree": 0}, "on_each_pair's_order": {"agree": 8, "disagree": 0, "too_close_to_tell": 2}, "mean_difference": 4.82, "mean_absolute_difference_as_percent_of_the_mean_size": 9.8, "mean_absolute_difference_in_changes_between_members_as_percent_of_their_mean_size": 10.9}}}, {"quantity": "the path's highest free energy above the separate reactants at 25 °C, in kJ/mol", "methods_and_checks": ["Each cluster is a free molecule, whose name gives the bond that breaks after a dash, or as atoms 1 and 2 of its SMILES, and one step's rate isn't a film's etch rate. The functionals' values are def2-TZVPD single points by PySCF 2.15.1, in SMD water unless another continuum is named, on B3LYP-D4's structures, which a learned potential proposed, and with B3LYP-D4's vibrations. Any CCSD(T) is Psi4 1.11's DLPNO, with MP2's correction to the basis limit and ωB97M-V's solvation. The separate reactants are the cluster alone, and the etchant with its waters, each at 1 mol/L but for water, which is pure. Every method's barrier is along the path whose top is the lowest found by ωB97M-V, though it may start from a minimum beside that path, and every method's highest free energy is on that same path, which needn't be the lowest by the other methods. These calculations missed their check against measurements. ωB97M-V's barriers are 13 kJ/mol (17%) off on average for molecules in water, and order 49 of 53 clearly different pairs rightly, but its differences are about as far off as the measured ones are large. Against films' etch rates it's 27 kJ/mol (30%) off for Si, Ge and their compounds, and 44 (54%) too low for metals' oxides. It orders only 24 of 35 clear pairs of films rightly, and wrongly makes nitride faster than silica in dilute HF, and Ge slower than Si in H₂O₂.", {"for": ["no further water molecules", "1 further water molecule"], "about": "The continuum alone hydrates a small ion too weakly, so with few waters the separate reactants lie too high, by tens of kJ/mol where there are none, and the levels above them are too low. The barrier can still be much higher, with so little water to carry a proton or hydrate the group that leaves."}], "members": [{"member": "no further water molecules", "ωB97M-V": 104.9, "PBE0-D3(BJ)": 107.8, "r²SCAN-D4": 91.4, "LC-ωPBE-D3(BJ)": 126.5, "CCSD(T)": 94.1, "ωB97M-V in C-PCM": 99.9}, {"member": "1 further water molecule", "ωB97M-V": 6.9, "PBE0-D3(BJ)": 9.2, "r²SCAN-D4": 2.4, "LC-ωPBE-D3(BJ)": 12.2, "CCSD(T)": 7.9, "ωB97M-V in C-PCM": 7.7}, {"member": "2 further water molecules", "ωB97M-V": 14.9, "PBE0-D3(BJ)": 17.8, "r²SCAN-D4": 10.9, "LC-ωPBE-D3(BJ)": 19.7, "CCSD(T)": 16.8, "ωB97M-V in C-PCM": 17.2}, {"member": "3 further water molecules", "ωB97M-V": 21.0, "PBE0-D3(BJ)": 21.3, "r²SCAN-D4": 16.4, "LC-ωPBE-D3(BJ)": 23.7, "CCSD(T)": 29.3, "ωB97M-V in C-PCM": 23.9}, {"member": "4 further water molecules", "ωB97M-V": 39.2, "PBE0-D3(BJ)": 39.2, "r²SCAN-D4": 33.5, "LC-ωPBE-D3(BJ)": 42.8, "CCSD(T)": 43.5, "ωB97M-V in C-PCM": 38.9}, {"member": "6 further water molecules", "ωB97M-V": 39.8, "PBE0-D3(BJ)": 37.3, "r²SCAN-D4": 33.6, "LC-ωPBE-D3(BJ)": 42.1, "ωB97M-V in C-PCM": 36.0}], "agreement": {"margin": 4.0, "all methods": {"on_each_member's_sign": {"agree": 5, "disagree": 0, "too_close_to_tell": 1}, "on_each_pair's_order": {"agree": 13, "disagree": 0, "too_close_to_tell": 2}}, "PBE0-D3(BJ) against ωB97M-V": {"on_each_member's_sign": {"agree": 6, "disagree": 0}, "on_each_pair's_order": {"agree": 13, "disagree": 0, "too_close_to_tell": 2}, "mean_difference": 0.983, "mean_absolute_difference_as_percent_of_the_mean_size": 4.8, "mean_absolute_difference_in_changes_between_members_as_percent_of_their_mean_size": 6.5}, "r²SCAN-D4 against ωB97M-V": {"on_each_member's_sign": {"agree": 5, "disagree": 0, "too_close_to_tell": 1}, "on_each_pair's_order": {"agree": 14, "disagree": 0, "too_close_to_tell": 1}, "mean_difference": -6.42, "mean_absolute_difference_as_percent_of_the_mean_size": 17.0, "mean_absolute_difference_in_changes_between_members_as_percent_of_their_mean_size": 9.2}, "LC-ωPBE-D3(BJ) against ωB97M-V": {"on_each_member's_sign": {"agree": 6, "disagree": 0}, "on_each_pair's_order": {"agree": 13, "disagree": 0, "too_close_to_tell": 2}, "mean_difference": 6.72, "mean_absolute_difference_as_percent_of_the_mean_size": 17.8, "mean_absolute_difference_in_changes_between_members_as_percent_of_their_mean_size": 18.1}, "ωB97M-V in C-PCM against ωB97M-V": {"on_each_member's_sign": {"agree": 6, "disagree": 0}, "on_each_pair's_order": {"agree": 14, "disagree": 0, "too_close_to_tell": 1}, "mean_difference": -0.517, "mean_absolute_difference_as_percent_of_the_mean_size": 6.7, "mean_absolute_difference_in_changes_between_members_as_percent_of_their_mean_size": 10.1}, "CCSD(T) against ωB97M-V": {"on_each_member's_sign": {"agree": 5, "disagree": 0}, "on_each_pair's_order": {"agree": 10, "disagree": 0}, "mean_difference": 0.94, "mean_absolute_difference_as_percent_of_the_mean_size": 14.1, "mean_absolute_difference_in_changes_between_members_as_percent_of_their_mean_size": 18.8}}}]}